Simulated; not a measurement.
{"material": "Ia-3d Y₃Al₅O₁₂(100) on Pm-3m K₃OI(100)", "family": "junctions of semiconductors and insulators", "design": {"substrate": "K3OI", "film": "Y3Al5O12", "fit": 1}, "method": "One abrupt interface between two stoichiometric slabs in vacuum, at 0 K, with the film strained to the substrate. Indices are on the axes of each space group's standard setting. Each crystal was relaxed beforehand in r²SCAN+rVV10 in VASP. The learned potential PET-MAD ranked its faces and endings, and with D3 chose the arrangement, and but for magnetic metals and some other magnets set the film's thinning and inner displacements and each slab's far face, which DFT holds as they are. r²SCAN+rVV10 in our DFT code (PAW, 480 eV, dipole correction) relaxed up to 6 Å on each side of the interface, and the same atoms of each slab alone, for up to three pairs of endings. The values are those of the pair with the highest work of separation less the cost of its two cuts, which is the potential's less what the bare slabs gain in DFT. Band edges are those of the unstrained bulk crystals in HSE06, plus any spin–orbit shift from r²SCAN in VASP, lined up by the atoms' potentials in each slab's middle, and followed to the interface along any field there.", "check_against_measurements": {"summary": "The valence offsets were compared with published measurements on 103 pairs, whatever face was measured, and the conduction offsets on 40, many of them derived from measured gaps. They were 0.91 and 0.93 eV off (root mean square). Half of the valence offsets were within 0.38 eV, but 19 missed by over 1 eV, and the worst by 3.9 eV. Sorted afterwards, those with a face that is said to be made neutral by a partly filled plane, or with a warning of a field, did no better than predicting no change, and those with a gap of over 6 eV were about 1.2 eV off. The work and the dipole are unchecked. About a fifth of the library was added after this comparison: most of its magnets, ordered alloys and semimetals, every crystal of over 24 atoms, and those with Pr, Nd or a noble gas.", "properties": {"valence offset": {"bar": "missed, with a mean error in a change of 0.92 eV, against a bar of 0.35 and 1.76 for predicting no change", "least_change_taken_as_resolved": "0.95 eV"}, "conduction offset": {"bar": "missed, with a mean error in a change of 0.70 eV, against a bar of 0.35 and 1.42 for predicting no change", "least_change_taken_as_resolved": "0.95 eV"}}}, "warnings": ["Only those faces of Y₃Al₅O₁₂ that have small cells were tried, so it may have one of lower energy.", "Nothing tests how far the two crystals would react in time, or whether this interface could be grown. Other faces, endings or oxygen contents can give very different values."], "caution": "Some of these results are doubtful; see the notes after them.", "substrate": {"formula": "K3OI", "space_group": "Pm-3m", "lattice_lengths_A": [5.258, 5.258, 5.258], "face": "(100)", "cells_in_the_ending": 1, "outer_planes_before_relaxing": "K₂O, KI at 2.6 Å", "on_the_relaxed_bare_face": "each element's outermost atom lies at a depth of 0.0 Å for K, 0.2 Å for O and 2.7 Å for I", "hse06_gap_eV": 2.36, "r2scan_rvv10_gap_without_spin_orbit_coupling_eV": 1.57, "spin_orbit_coupling_included": true, "bare_ionisation_energy_eV": 3.17, "bare_electron_affinity_eV": 0.82}, "film": {"formula": "Y3Al5O12", "space_group": "Ia-3d", "lattice_lengths_A": [11.98, 11.98, 11.98], "face": "(100)", "cells_in_the_ending": 1, "outer_planes_before_relaxing": "YAlO, O₃ at 0.6 Å, O₈ at 1.3 Å, Y₄Al₈ at 1.8 Å (the cut goes through a plane of Y₂Al₂O₄, and leaves it partly filled, with YAlO)", "on_the_relaxed_bare_face": "each element's outermost atom lies at a depth of 0.0 Å for O, 0.2 Å for Y and 0.7 Å for Al", "note": "The lattice lengths are the unstrained crystal's, and the bare levels the strained film's.", "hse06_gap_eV": 6.25, "r2scan_rvv10_gap_without_spin_orbit_coupling_eV": 5.06, "spin_orbit_coupling_included": true, "bare_ionisation_energy_eV": 7.79, "bare_electron_affinity_eV": 1.54}, "fit": "1 cell of Y₃Al₅O₁₂(100) on 5 of K₃OI(100), with [010] along [012], in 138.2 Å² and 380 atoms; the film is strained by −1.9% and −1.9% in the plane and +1.4% along its normal", "values": {"valence_offset_eV": -2.71, "conduction_offset_eV": 1.18, "work_of_separation_J_per_m2": 1.71, "shortest_distance_across_A": 1.71, "interface_dipole_eV": 1.9, "alignment": "straddling (type I), with the lower conduction edge in K₃OI and the higher valence edge in K₃OI"}, "standard_errors": {}, "definitions": {"valence_offset_eV": "The film's valence edge less the substrate's.", "conduction_offset_eV": "The film's conduction edge less the substrate's.", "work_of_separation_J_per_m2": "The energy to part the interface into two relaxed slabs, with the film still strained.", "shortest_distance_across_A": "The shortest distance between an atom of the substrate and one of the film.", "interface_dipole_eV": "How far joining raises the film's levels against the substrate's, from where a common vacuum level puts them."}, "search": ["the learned potential PET-MAD, with D3's dispersion, relaxed 32 placings of 2 pairs of endings, and has a work of separation of 1.73 J/m² for this one", "K₃OI ends, before relaxing and in one cell of its face, in K₂O, KI at 2.6 Å", "Y₃Al₅O₁₂ ends, before relaxing and in one cell of its face, in YAlO, O₃ at 0.6 Å, O₈ at 1.3 Å, Y₄Al₈ at 1.8 Å (the cut goes through a plane of Y₂Al₂O₄, and leaves it partly filled, with YAlO)"], "other_endings": ["in the same DFT with K₃OI ending in KI, K₂O at 2.6 Å, which ranks 1.14 J/m² behind: valence offset −3.82 eV, conduction offset +0.07 eV, dipole +0.29 eV and work of separation 0.57 J/m², with a bare ionisation energy of 3.68 eV for K₃OI and O–K nearest across (its joined cell's furthest atom, of K, moved 1.36 Å; less sure, for a rearranged joined cell and the start of a reaction or of mixing)"], "bonding": "shortest distance across 1.71 Å (Al–O, the film's atom first); contacts within 1.17 times their covalent radii and 0.7 Å of both atoms' shortest: Al–O 0.7 per nm² at 1.71 Å, Y–O 2.2 per nm² at 2.09–2.19 Å, O–K 15.2 per nm² at 2.56–3.06 Å, Al–K 2.9 per nm² at 3.03–3.55 Å, Y–K 1.4 per nm² at 3.31–3.44 Å", "structure": {"cell_A": [[5.258, 10.516, 0.0], [-10.516, 5.258, 0.0], [0.0, 0.0, 56.0]], "symbols": "K I K K O K I K K O K I K K O K I K K O K I K K O K I K K O K I K K O K I K K O K I K K O K I K K O K I K K O K I K K O K I K K O K I K K O K I K K O K I K K O K I K K O K I K K O K I K K O K I K K O O Y Al O O O O O O O O O O O Y Y Y Y Al Al Al Al Al Al Al Al O O O O O O O O O O O O Y Y Al Al O O O O O O O O O O O O Y Y Y Y Al Al Al Al Al Al Al Al O O O O O O O O O O O O Y Y Al Al O O O O O O O O O O O O Y Y Y Y Al Al Al Al Al Al Al Al O O O O O O O O O O O O Y Y Al Al O O O O O O O O O O O O Y Y Y Y Al Al Al Al Al Al Al Al O O O O O O O O O O O O Y Y Al Al O O O O O O O O O O O O Y Y Y Y Al Al Al Al Al Al Al Al O O O O O O O O O O O O Y Y Al Al O O O O O O O O O O O O Y Y Y Y Al Al Al Al Al Al Al Al O O O O O O O O O O O O Y Y Al Al O O O O O O O O O O O O Y Y Y Y Al Al Al Al Al Al Al Al O O O O O O O O O O O Y Al O", "substrate_atoms": 100, "positions_from_the_learned_potential_A": [[-2.63, 7.89, 7.34], [-5.26, 5.26, 7.43], [-5.25, 7.89, 9.93], [-2.63, 5.26, 9.93], [-2.62, 7.89, 9.87], [-2.63, 7.89, 12.53], [-5.26, 5.26, 12.53], [-5.26, 7.89, 15.16], [-2.63, 5.26, 15.16], [-2.63, 7.89, 15.16], [-2.63, 7.89, 17.78], [-5.26, 5.26, 17.78], [-5.26, 7.89, 20.41], [-2.63, 5.26, 20.41], [-2.63, 7.89, 20.41], [-2.61, 7.89, 23.12], [-5.24, 5.3, 23.12], [-5.07, 8.39, 25.85], [-3.15, 5.77, 26.65], [-2.62, 8.02, 25.62], [-2.63, 13.15, 7.34], [-5.26, 10.52, 7.43], [-5.25, 13.15, 9.93], [-2.63, 10.52, 9.93], [-2.62, 13.15, 9.87], [-2.63, 13.15, 12.53], [-5.26, 10.52, 12.53], [-5.26, 13.15, 15.16], [-2.63, 10.52, 15.16], [-2.63, 13.15, 15.16], [-2.63, 13.15, 17.78], [-5.26, 10.52, 17.78], [-5.26, 13.15, 20.41], [-2.63, 10.52, 20.41], [-2.63, 13.15, 20.41], [-2.36, 13.06, 23.03], [-5.31, 10.35, 22.82], [-4.89, 12.63, 25.2], [-2.35, 10.68, 26.6], [-2.51, 13.19, 25.5], [-7.88, 7.89, 7.34], [5.25, 10.52, 7.43], [0.01, 2.64, 9.93], [-7.89, 5.26, 9.93], [-7.88, 7.89, 9.87], [-7.89, 7.89, 12.53], [0.0, 0.0, 12.53], [0.0, 2.63, 15.16], [-7.89, 5.26, 15.16], [-7.89, 7.89, 15.16], [-7.89, 7.89, 17.78], [0.0, 0.0, 17.78], [0.0, 2.63, 20.41], [-7.89, 5.26, 20.41], [-7.89, 7.89, 20.41], [-7.94, 7.87, 23.12], [5.15, 10.5, 22.89], [-0.38, 2.17, 25.59], [-8.49, 5.06, 25.76], [-8.46, 7.96, 25.71], [2.63, 7.89, 7.34], [-0.0, 5.26, 7.43], [0.01, 7.89, 9.93], [2.62, 5.26, 9.93], [2.63, 7.89, 9.87], [2.63, 7.89, 12.53], [0.0, 5.26, 12.53], [-0.0, 7.89, 15.16], [2.63, 5.26, 15.16], [2.63, 7.89, 15.16], [2.63, 7.89, 17.78], [0.0, 5.26, 17.78], [-0.0, 7.89, 20.41], [2.63, 5.26, 20.41], [2.63, 7.89, 20.41], [2.65, 7.85, 23.06], [-0.05, 5.25, 22.92], [-0.13, 8.15, 25.87], [1.81, 5.29, 25.87], [2.9, 7.58, 25.61], [-2.63, 2.63, 7.34], [-0.0, 10.52, 7.43], [-5.25, 2.64, 9.93], [2.62, 10.52, 9.93], [-2.62, 2.63, 9.87], [-2.63, 2.63, 12.53], [0.0, 10.52, 12.53], [-5.26, 2.63, 15.16], [2.63, 10.52, 15.16], [-2.63, 2.63, 15.16], [-2.63, 2.63, 17.78], [0.0, 10.52, 17.78], [-5.26, 2.63, 20.41], [2.63, 10.52, 20.41], [-2.63, 2.63, 20.41], [-2.66, 2.87, 22.96], [0.16, 10.58, 23.08], [-5.42, 2.96, 26.13], [2.31, 11.07, 25.84], [-2.38, 3.28, 26.55], [-1.63, 12.96, 48.54], [-1.32, 10.89, 48.66], [-5.55, 13.51, 48.23], [-4.24, 12.35, 48.63], [0.41, 9.54, 48.53], [-7.04, 7.27, 48.48], [-3.85, 2.39, 47.92], [1.1, 6.67, 47.85], [-4.44, 8.68, 47.77], [-4.17, 14.78, 47.83], [-2.81, 6.42, 47.54], [-6.67, 12.22, 47.58], [3.88, 9.63, 47.75], [-5.39, 4.73, 47.44], [-7.44, 5.65, 47.28], [1.81, 10.76, 47.27], [-0.8, 5.63, 47.09], [-4.82, 10.77, 47.13], [-0.16, 0.27, 46.97], [-2.87, 8.13, 47.05], [2.37, 5.62, 47.08], [-5.57, 2.97, 47.27], [-6.09, 8.14, 47.39], [0.54, 8.23, 47.34], [-2.85, 2.86, 46.59], [-3.15, 13.31, 47.44], [-2.5, 10.06, 47.01], [1.08, 4.34, 46.85], [-9.46, 6.76, 46.78], [-0.36, 11.53, 46.79], [-1.91, 13.85, 46.3], [-6.74, 9.73, 46.8], [-1.01, 7.87, 46.62], [-1.71, 1.46, 46.49], [-2.09, 4.25, 45.99], [-6.04, 7.04, 45.96], [-4.38, 12.71, 46.04], [1.56, 8.91, 46.04], [3.72, 8.17, 45.65], [-4.18, 5.64, 45.94], [1.11, 2.95, 45.81], [-1.48, 10.76, 45.69], [-5.44, 15.3, 45.32], [2.42, 6.28, 45.36], [-4.46, 3.18, 45.51], [-3.37, 7.86, 45.34], [-7.87, 5.51, 44.78], [1.59, 11.19, 44.76], [-4.6, 10.39, 44.82], [-0.37, 5.68, 44.8], [-0.7, 9.7, 44.52], [-0.18, 2.93, 44.55], [-2.28, 11.8, 44.53], [-8.07, 8.24, 44.58], [-1.5, 7.51, 44.13], [-1.48, 0.96, 44.12], [-6.73, 3.63, 44.19], [-6.76, 10.12, 44.15], [-4.09, 12.15, 44.23], [-6.75, 6.88, 44.23], [1.13, 9.49, 44.17], [-1.48, 4.26, 44.16], [1.15, 6.22, 44.15], [-4.1, 2.22, 44.09], [-9.36, 4.9, 44.16], [-4.13, 8.85, 44.13], [2.95, 9.24, 43.78], [-2.77, 5.57, 43.8], [-5.95, 12.39, 43.82], [-5.43, 5.52, 43.85], [-5.65, 8.27, 43.5], [0.7, 7.77, 43.52], [-3.63, 13.85, 43.54], [-2.58, 2.83, 43.51], [-2.86, 8.88, 42.94], [-0.11, 12.75, 42.94], [1.87, 5.19, 42.94], [-10.1, 5.93, 42.94], [-1.49, 10.82, 42.66], [1.14, 2.93, 42.66], [-4.12, 5.56, 42.66], [3.77, 8.19, 42.66], [-0.79, 4.3, 42.37], [-7.44, 6.81, 42.37], [-3.75, 11.54, 42.37], [0.77, 10.09, 42.37], [-6.34, 10.37, 41.76], [-6.83, 4.04, 41.77], [3.36, 11.26, 41.76], [-1.41, 7.08, 41.76], [-5.67, 14.23, 41.51], [-4.11, 4.23, 41.51], [-4.13, 6.89, 41.51], [2.69, 7.4, 41.51], [0.48, 8.18, 41.14], [-6.09, 8.19, 41.14], [-3.46, 13.45, 41.14], [-2.15, 2.92, 41.14], [-2.8, 8.19, 41.14], [-0.18, 0.3, 41.14], [-5.43, 2.93, 41.14], [2.45, 5.56, 41.14], [1.79, 10.81, 41.14], [-7.4, 5.57, 41.14], [-4.77, 10.83, 41.14], [-0.84, 5.55, 41.14], [0.06, 2.14, 40.77], [-1.5, 12.15, 40.77], [-1.48, 9.49, 40.77], [-8.3, 8.97, 40.77], [0.73, 6.0, 40.51], [1.22, 12.33, 40.51], [-8.96, 5.11, 40.51], [-4.2, 9.3, 40.51], [-4.81, 12.07, 39.9], [1.84, 9.56, 39.9], [-1.86, 4.83, 39.9], [-6.38, 6.28, 39.9], [-4.12, 5.56, 39.62], [3.77, 8.19, 39.62], [-1.49, 10.82, 39.62], [1.14, 2.93, 39.62], [-2.74, 7.49, 39.34], [-5.49, 3.63, 39.34], [-7.47, 11.19, 39.33], [4.5, 10.44, 39.33], [0.03, 8.11, 38.73], [-6.3, 8.6, 38.73], [-1.93, 2.52, 38.73], [-3.01, 13.52, 38.73], [-8.59, 7.11, 38.47], [-2.82, 10.8, 38.47], [0.35, 4.0, 38.47], [-0.16, 10.83, 38.47], [-9.37, 4.9, 38.1], [-4.12, 8.85, 38.1], [1.13, 6.22, 38.1], [-4.11, 2.27, 38.1], [-1.49, 4.24, 38.1], [1.14, 9.5, 38.1], [-6.75, 6.87, 38.1], [-4.12, 12.13, 38.1], [-6.74, 3.58, 38.1], [-6.76, 10.17, 38.1], [-1.5, 7.54, 38.1], [-1.48, 0.95, 38.1], [-4.9, 6.63, 37.73], [-5.42, 13.46, 37.73], [-3.33, 4.48, 37.73], [2.44, 8.18, 37.73], [2.25, 10.9, 37.47], [-7.19, 5.15, 37.47], [-1.04, 5.97, 37.47], [-5.23, 10.74, 37.47], [-0.23, 1.0, 36.86], [-8.0, 10.12, 36.86], [-0.76, 13.07, 36.86], [-2.21, 8.56, 36.86], [1.14, 2.93, 36.58], [-1.49, 10.82, 36.58], [3.77, 8.19, 36.58], [-4.12, 5.56, 36.58], [-3.42, 12.19, 36.3], [0.44, 9.44, 36.3], [-1.12, 3.65, 36.3], [-7.12, 7.46, 36.3], [-3.71, 2.48, 35.69], [1.06, 6.67, 35.69], [-4.53, 8.63, 35.69], [-4.04, 14.96, 35.69], [-3.04, 6.35, 35.43], [-6.74, 12.12, 35.43], [3.76, 9.52, 35.43], [-5.19, 4.77, 35.43], [-7.41, 5.55, 35.06], [1.8, 10.82, 35.06], [-0.83, 5.56, 35.06], [-4.78, 10.81, 35.06], [-0.17, 0.3, 35.06], [-2.8, 8.19, 35.06], [2.45, 5.56, 35.06], [-5.43, 2.93, 35.06], [-6.1, 8.18, 35.06], [0.49, 8.2, 35.06], [-2.14, 2.94, 35.06], [-3.47, 13.43, 35.06], [-2.56, 10.03, 34.69], [1.13, 4.26, 34.69], [-9.36, 6.86, 34.69], [-0.41, 11.6, 34.69], [-1.9, 13.89, 34.43], [-6.67, 9.71, 34.43], [-1.08, 7.74, 34.44], [-1.57, 1.41, 34.43], [-2.19, 4.18, 33.82], [-6.05, 6.93, 33.82], [-4.49, 12.72, 33.83], [1.51, 8.91, 33.83], [3.77, 8.19, 33.54], [-4.12, 5.56, 33.54], [1.14, 2.93, 33.54], [-1.49, 10.82, 33.54], [-5.37, 15.38, 33.26], [2.39, 6.25, 33.26], [-4.84, 3.3, 33.26], [-3.39, 7.82, 33.26], [-7.86, 5.48, 32.67], [1.61, 11.21, 32.72], [-4.6, 10.41, 32.7], [-0.41, 5.62, 32.63], [-0.71, 9.74, 32.39], [-0.18, 2.92, 32.37], [-2.29, 11.88, 32.39], [-8.05, 8.26, 32.37], [-1.5, 7.54, 32.07], [-1.49, 0.95, 31.96], [-6.75, 3.59, 32.05], [-6.72, 10.16, 32.09], [-4.1, 12.14, 32.02], [-6.74, 6.85, 32.06], [1.14, 9.54, 32.06], [-1.56, 4.17, 32.03], [1.12, 6.24, 32.11], [-4.12, 2.24, 32.1], [-9.39, 4.91, 32.02], [-4.1, 8.87, 32.08], [2.99, 9.27, 31.63], [-2.79, 5.52, 31.62], [-5.97, 12.38, 31.67], [-5.41, 5.57, 31.61], [-5.62, 8.27, 31.46], [0.72, 7.79, 31.44], [-3.66, 13.86, 31.38], [-2.62, 2.8, 31.46], [-2.86, 8.89, 30.85], [-0.13, 12.7, 30.91], [1.52, 5.22, 30.69], [-10.09, 5.96, 30.8], [-1.5, 10.83, 30.36], [1.09, 2.76, 30.43], [-4.08, 5.51, 30.38], [3.83, 8.21, 30.48], [-0.84, 4.04, 30.05], [-7.44, 6.83, 30.3], [-3.78, 11.51, 30.25], [0.83, 10.15, 30.29], [-6.35, 10.36, 29.79], [-6.71, 4.14, 29.61], [3.43, 11.4, 29.35], [-1.28, 6.9, 29.76], [-5.68, 14.31, 29.37], [-4.11, 4.17, 29.26], [-4.02, 6.91, 29.29], [2.78, 7.34, 29.33], [0.52, 8.25, 29.17], [-5.94, 8.16, 29.23], [-3.47, 13.42, 28.97], [-2.29, 2.99, 28.6], [-2.81, 8.26, 29.15], [-0.13, 0.26, 28.63], [-5.42, 2.84, 29.24], [2.48, 5.55, 29.15], [1.79, 10.84, 28.98], [-7.43, 5.6, 29.04], [-4.83, 10.87, 29.0], [-0.23, 5.54, 29.57], [0.56, 2.05, 28.3], [-1.55, 12.3, 28.7], [-1.4, 9.24, 28.67], [-7.98, 9.16, 28.4], [0.84, 6.02, 28.29], [1.07, 12.3, 28.36], [-8.89, 4.97, 28.37], [-4.21, 9.32, 28.41], [-4.98, 12.09, 27.79], [1.7, 9.52, 27.81], [-6.92, 6.74, 27.76], [3.66, 8.38, 27.39], [-8.43, 7.75, 27.4], [4.55, 10.31, 26.96]], "relaxed_positions_A": [[-2.63, 7.89, 7.34], [-5.26, 5.26, 7.43], [-5.25, 7.89, 9.93], [-2.63, 5.26, 9.93], [-2.62, 7.89, 9.87], [-2.63, 7.89, 12.53], [-5.26, 5.26, 12.53], [-5.26, 7.89, 15.16], [-2.63, 5.26, 15.16], [-2.63, 7.89, 15.16], [-2.63, 7.89, 17.78], [-5.26, 5.26, 17.78], [-5.26, 7.89, 20.41], [-2.63, 5.26, 20.41], [-2.63, 7.89, 20.41], [-2.66, 7.83, 23.13], [-5.38, 5.22, 23.19], [-5.18, 8.39, 25.87], [-3.33, 5.72, 26.7], [-2.7, 7.97, 25.63], [-2.63, 13.15, 7.34], [-5.26, 10.52, 7.43], [-5.25, 13.15, 9.93], [-2.63, 10.52, 9.93], [-2.62, 13.15, 9.87], [-2.63, 13.15, 12.53], [-5.26, 10.52, 12.53], [-5.26, 13.15, 15.16], [-2.63, 10.52, 15.16], [-2.63, 13.15, 15.16], [-2.63, 13.15, 17.78], [-5.26, 10.52, 17.78], [-5.26, 13.15, 20.41], [-2.63, 10.52, 20.41], [-2.63, 13.15, 20.41], [-2.53, 13.13, 23.0], [-5.28, 10.38, 22.81], [-4.98, 12.66, 25.16], [-2.43, 10.44, 26.6], [-2.78, 13.31, 26.2], [-7.88, 7.89, 7.34], [5.25, 10.52, 7.43], [0.01, 2.64, 9.93], [-7.89, 5.26, 9.93], [-7.88, 7.89, 9.87], [-7.89, 7.89, 12.53], [0.0, 0.0, 12.53], [0.0, 2.63, 15.16], [-7.89, 5.26, 15.16], [-7.89, 7.89, 15.16], [-7.89, 7.89, 17.78], [0.0, 0.0, 17.78], [0.0, 2.63, 20.41], [-7.89, 5.26, 20.41], [-7.89, 7.89, 20.41], [-7.94, 7.92, 23.07], [5.19, 10.48, 22.86], [-0.35, 2.2, 25.56], [-8.53, 5.21, 25.73], [-8.42, 8.0, 25.7], [2.63, 7.89, 7.34], [-0.0, 5.26, 7.43], [0.01, 7.89, 9.93], [2.62, 5.26, 9.93], [2.63, 7.89, 9.87], [2.63, 7.89, 12.53], [0.0, 5.26, 12.53], [0.0, 7.89, 15.16], [2.63, 5.26, 15.16], [2.63, 7.89, 15.16], [2.63, 7.89, 17.78], [0.0, 5.26, 17.78], [0.0, 7.89, 20.41], [2.63, 5.26, 20.41], [2.63, 7.89, 20.41], [2.58, 7.9, 23.03], [-0.03, 5.25, 22.92], [-0.2, 8.0, 25.94], [1.88, 5.32, 25.85], [2.9, 7.63, 25.54], [-2.63, 2.63, 7.34], [-0.0, 10.52, 7.43], [-5.25, 2.64, 9.93], [2.62, 10.52, 9.93], [-2.62, 2.63, 9.87], [-2.63, 2.63, 12.53], [0.0, 10.52, 12.53], [-5.26, 2.63, 15.16], [2.63, 10.52, 15.16], [-2.63, 2.63, 15.16], [-2.63, 2.63, 17.78], [0.0, 10.52, 17.78], [-5.26, 2.63, 20.41], [2.63, 10.52, 20.41], [-2.63, 2.63, 20.41], [-2.67, 2.88, 22.96], [0.05, 10.68, 23.18], [-5.48, 2.7, 26.18], [2.36, 11.04, 25.83], [-2.38, 3.27, 26.48], [-1.6, 12.96, 48.51], [-1.29, 10.89, 48.63], [-5.52, 13.51, 48.2], [-4.21, 12.35, 48.6], [0.44, 9.55, 48.5], [-7.01, 7.27, 48.45], [-3.82, 2.39, 47.89], [1.13, 6.67, 47.83], [-4.41, 8.68, 47.74], [-4.15, 14.79, 47.8], [-2.78, 6.42, 47.51], [-6.64, 12.23, 47.56], [3.9, 9.64, 47.73], [-5.36, 4.73, 47.41], [-7.42, 5.65, 47.25], [1.84, 10.77, 47.24], [-0.77, 5.64, 47.06], [-4.79, 10.78, 47.1], [-0.13, 0.28, 46.95], [-2.84, 8.13, 47.03], [2.4, 5.63, 47.05], [-5.54, 2.98, 47.24], [-6.06, 8.15, 47.37], [0.57, 8.23, 47.32], [-2.82, 2.86, 46.56], [-3.12, 13.31, 47.41], [-2.47, 10.07, 46.98], [1.11, 4.35, 46.82], [-9.44, 6.77, 46.75], [-0.33, 11.53, 46.76], [-1.88, 13.86, 46.27], [-6.71, 9.73, 46.78], [-0.98, 7.87, 46.6], [-1.68, 1.47, 46.46], [-2.07, 4.26, 45.96], [-6.02, 7.04, 45.94], [-4.35, 12.72, 46.01], [1.59, 8.92, 46.01], [3.75, 8.18, 45.62], [-4.15, 5.64, 45.91], [1.14, 2.95, 45.78], [-1.45, 10.77, 45.66], [-5.41, 15.31, 45.29], [2.45, 6.28, 45.33], [-4.43, 3.19, 45.49], [-3.34, 7.87, 45.31], [-7.84, 5.52, 44.75], [1.62, 11.19, 44.73], [-4.57, 10.4, 44.79], [-0.34, 5.68, 44.77], [-0.67, 9.71, 44.5], [-0.16, 2.94, 44.52], [-2.25, 11.81, 44.5], [-8.04, 8.25, 44.55], [-1.47, 7.52, 44.1], [-1.45, 0.96, 44.09], [-6.7, 3.64, 44.16], [-6.73, 10.12, 44.13], [-4.06, 12.16, 44.2], [-6.72, 6.89, 44.2], [1.16, 9.49, 44.14], [-1.45, 4.27, 44.13], [1.18, 6.22, 44.12], [-4.07, 2.22, 44.07], [-9.33, 4.91, 44.13], [-4.1, 8.85, 44.11], [2.98, 9.25, 43.75], [-2.75, 5.58, 43.77], [-5.92, 12.39, 43.79], [-5.4, 5.53, 43.82], [-5.62, 8.28, 43.47], [0.72, 7.78, 43.49], [-3.6, 13.86, 43.51], [-2.55, 2.84, 43.48], [-2.83, 8.89, 42.91], [-0.08, 12.75, 42.91], [1.9, 5.19, 42.91], [-10.07, 5.93, 42.91], [-1.46, 10.82, 42.63], [1.17, 2.93, 42.63], [-4.09, 5.56, 42.63], [3.8, 8.19, 42.63], [-0.76, 4.31, 42.35], [-7.41, 6.82, 42.35], [-3.72, 11.55, 42.34], [0.8, 10.1, 42.34], [-6.31, 10.38, 41.73], [-6.8, 4.05, 41.74], [3.38, 11.27, 41.74], [-1.38, 7.08, 41.74], [-5.64, 14.24, 41.48], [-4.08, 4.23, 41.48], [-4.1, 6.89, 41.48], [2.72, 7.41, 41.48], [0.51, 8.19, 41.11], [-6.06, 8.2, 41.11], [-3.43, 13.46, 41.11], [-2.12, 2.93, 41.11], [-2.77, 8.19, 41.11], [-0.15, 0.31, 41.11], [-5.4, 2.93, 41.11], [2.48, 5.56, 41.11], [1.82, 10.81, 41.11], [-7.37, 5.57, 41.11], [-4.74, 10.83, 41.11], [-0.81, 5.55, 41.11], [0.09, 2.15, 40.74], [-1.47, 12.15, 40.74], [-1.45, 9.49, 40.74], [-8.27, 8.98, 40.74], [0.76, 6.01, 40.48], [1.25, 12.34, 40.48], [-8.94, 5.12, 40.48], [-4.17, 9.3, 40.48], [-4.79, 12.08, 39.87], [1.86, 9.57, 39.87], [-1.83, 4.84, 39.87], [-6.35, 6.29, 39.87], [-4.09, 5.56, 39.59], [3.8, 8.19, 39.59], [-1.46, 10.82, 39.59], [1.17, 2.93, 39.59], [-2.71, 7.5, 39.31], [-5.46, 3.63, 39.31], [-7.44, 11.19, 39.31], [4.52, 10.45, 39.31], [0.06, 8.11, 38.7], [-6.27, 8.6, 38.7], [-1.9, 2.52, 38.7], [-2.98, 13.53, 38.7], [-8.56, 7.12, 38.44], [-2.79, 10.81, 38.44], [0.38, 4.01, 38.44], [-0.13, 10.83, 38.44], [-9.34, 4.9, 38.07], [-4.1, 8.85, 38.07], [1.16, 6.22, 38.07], [-4.08, 2.28, 38.07], [-1.46, 4.25, 38.07], [1.17, 9.51, 38.07], [-6.72, 6.88, 38.07], [-4.09, 12.14, 38.07], [-6.71, 3.58, 38.07], [-6.73, 10.17, 38.07], [-1.47, 7.54, 38.07], [-1.45, 0.96, 38.07], [-4.88, 6.64, 37.7], [-5.39, 13.46, 37.7], [-3.3, 4.49, 37.7], [2.47, 8.18, 37.7], [2.28, 10.9, 37.44], [-7.16, 5.15, 37.44], [-1.02, 5.98, 37.45], [-5.2, 10.74, 37.44], [-0.21, 1.0, 36.83], [-7.97, 10.13, 36.83], [-0.73, 13.08, 36.84], [-2.19, 8.56, 36.84], [1.17, 2.94, 36.55], [-1.46, 10.82, 36.55], [3.8, 8.19, 36.55], [-4.09, 5.56, 36.55], [-3.39, 12.2, 36.27], [0.47, 9.45, 36.27], [-1.09, 3.66, 36.27], [-7.09, 7.47, 36.27], [-3.68, 2.49, 35.66], [1.09, 6.67, 35.66], [-4.5, 8.64, 35.66], [-4.01, 14.97, 35.66], [-3.01, 6.35, 35.4], [-6.71, 12.12, 35.4], [3.79, 9.52, 35.4], [-5.16, 4.78, 35.4], [-7.38, 5.56, 35.03], [1.83, 10.83, 35.03], [-0.8, 5.57, 35.03], [-4.75, 10.82, 35.03], [-0.15, 0.31, 35.03], [-2.78, 8.19, 35.03], [2.48, 5.56, 35.03], [-5.4, 2.93, 35.03], [-6.07, 8.18, 35.03], [0.52, 8.2, 35.03], [-2.11, 2.94, 35.03], [-3.44, 13.44, 35.03], [-2.54, 10.03, 34.66], [1.16, 4.27, 34.66], [-9.34, 6.86, 34.66], [-0.39, 11.61, 34.66], [-1.87, 13.9, 34.41], [-6.64, 9.71, 34.4], [-1.05, 7.75, 34.41], [-1.54, 1.42, 34.41], [-2.16, 4.19, 33.8], [-6.02, 6.94, 33.8], [-4.46, 12.72, 33.8], [1.54, 8.92, 33.8], [3.8, 8.19, 33.52], [-4.09, 5.56, 33.51], [1.17, 2.93, 33.52], [-1.46, 10.82, 33.52], [-5.34, 15.38, 33.23], [2.42, 6.26, 33.23], [-4.82, 3.31, 33.23], [-3.36, 7.82, 33.23], [-7.83, 5.5, 32.65], [1.64, 11.21, 32.69], [-4.56, 10.43, 32.64], [-0.38, 5.62, 32.6], [-0.68, 9.74, 32.36], [-0.15, 2.92, 32.34], [-2.25, 11.87, 32.34], [-8.03, 8.26, 32.33], [-1.46, 7.55, 32.04], [-1.46, 0.95, 31.93], [-6.75, 3.58, 31.99], [-6.69, 10.17, 32.07], [-4.06, 12.18, 31.94], [-6.72, 6.85, 32.03], [1.17, 9.55, 32.03], [-1.53, 4.17, 32.0], [1.14, 6.25, 32.08], [-4.09, 2.25, 32.07], [-9.36, 4.92, 31.99], [-4.07, 8.87, 32.05], [3.03, 9.27, 31.58], [-2.76, 5.52, 31.6], [-5.93, 12.38, 31.63], [-5.38, 5.56, 31.57], [-5.59, 8.26, 31.45], [0.75, 7.8, 31.42], [-3.62, 13.88, 31.43], [-2.59, 2.8, 31.43], [-2.84, 8.89, 30.82], [-0.09, 12.71, 30.87], [1.52, 5.24, 30.65], [-10.06, 5.96, 30.76], [-1.49, 10.86, 30.3], [1.12, 2.75, 30.41], [-4.04, 5.5, 30.36], [3.9, 8.22, 30.43], [-0.81, 4.04, 30.03], [-7.41, 6.8, 30.27], [-3.72, 11.6, 30.11], [0.86, 10.16, 30.26], [-6.33, 10.36, 29.79], [-6.63, 4.11, 29.46], [3.48, 11.38, 29.32], [-1.23, 6.89, 29.75], [-5.64, 14.28, 29.27], [-4.01, 4.16, 29.22], [-3.99, 6.9, 29.26], [2.8, 7.34, 29.32], [0.55, 8.25, 29.15], [-5.91, 8.15, 29.22], [-3.29, 13.34, 28.33], [-2.21, 2.97, 28.54], [-2.79, 8.25, 29.14], [-0.08, 0.23, 28.61], [-5.33, 2.84, 29.2], [2.51, 5.57, 29.13], [1.83, 10.83, 28.95], [-7.4, 5.58, 28.99], [-4.83, 10.89, 28.98], [-0.18, 5.53, 29.55], [0.57, 2.06, 28.25], [-1.38, 12.23, 28.59], [-1.38, 9.2, 28.63], [-7.96, 9.16, 28.4], [0.88, 6.03, 28.26], [1.17, 12.3, 28.31], [-8.85, 5.0, 28.31], [-4.18, 9.33, 28.41], [-5.11, 11.98, 27.65], [1.72, 9.52, 27.78], [-6.89, 6.76, 27.72], [3.66, 8.38, 27.36], [-8.41, 7.77, 27.39], [4.58, 10.3, 26.91]], "largest_force_eV_per_A": 0.061}, "notes_on_the_results": {"warnings": ["In the slab of Y₃Al₅O₁₂, the elements' potentials have shifted from the bulk's by amounts that differ by 0.25 eV, and their mean places its edges.", "Y₃Al₅O₁₂'s bare levels, and so the dipole, are those of its partly filled plane, and may be far from a real surface's. So may the line-up, where the crystals hardly bond.", "The joined cell has rearranged, moving an atom of K in K₃OI by 1.3 Å, and another search could end elsewhere.", "The crystals have begun to react or mix, and the values include that. These atoms have lost at least half of their shortest bonds to their own crystal, and are bonded to the other: 1 K of K₃OI (from O to O)."]}, "run_times": ["structure search with the learned potential PET-MAD and D3 (380 atoms): 2,101 s on 16 vCPUs (AMD EPYC).", "r²SCAN+rVV10 potentials and edges of a bulk crystal in our DFT code, 2 runs (5 to 80 atoms): 9 to 13 s each on 16 vCPUs (AMD EPYC).", "HSE06 band edges of a bulk crystal in our DFT code (5 atoms): 16 s on 16 vCPUs (Intel Xeon).", "HSE06 band edges of a bulk crystal in our DFT code (80 atoms): 28 s on 60 vCPUs (AMD EPYC).", "r²SCAN+rVV10 relaxation of a slab in our DFT code, 5 runs (100 to 380 atoms): 74 to 1,986 s each on 16 vCPUs (AMD EPYC).", "r²SCAN+rVV10 single point of a slab in our DFT code, 5 runs (100 to 380 atoms): 54 to 1,615 s each on 16 vCPUs (AMD EPYC, Intel Xeon)."]}